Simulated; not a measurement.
{"material": "Fm-3m CaF₂(111) on P-3m1 BaMg₂As₂(0001)", "family": "junctions of semiconductors and insulators", "design": {"substrate": "BaMg2As2", "film": "CaF2", "fit": 1}, "method": "One abrupt interface between two stoichiometric slabs in vacuum, at 0 K, with the film strained to the substrate. Indices are on the axes of each space group's standard setting. Each crystal was relaxed beforehand in r²SCAN+rVV10 in VASP. The learned potential PET-MAD ranked its faces and endings, and with D3 chose the arrangement, and but for magnetic metals and some other magnets set the film's thinning and inner displacements and each slab's far face, which DFT holds as they are. r²SCAN+rVV10 in our DFT code (PAW, 480 eV, dipole correction) relaxed up to 6 Å on each side of the interface, and the same atoms of each slab alone, for up to three pairs of endings. The values are those of the pair with the highest work of separation less the cost of its two cuts, which is the potential's less what the bare slabs gain in DFT. Band edges are those of the unstrained bulk crystals in HSE06, plus any spin–orbit shift from r²SCAN in VASP, lined up by the atoms' potentials in each slab's middle, and followed to the interface along any field there.", "check_against_measurements": {"summary": "The valence offsets were compared with published measurements on 103 pairs, whatever face was measured, and the conduction offsets on 40, many of them derived from measured gaps. They were 0.91 and 0.93 eV off (root mean square). Half of the valence offsets were within 0.38 eV, but 19 missed by over 1 eV, and the worst by 3.9 eV. Sorted afterwards, those with a face that is said to be made neutral by a partly filled plane, or with a warning of a field, did no better than predicting no change, and those with a gap of over 6 eV were about 1.2 eV off. The work and the dipole are unchecked. About a fifth of the library was added after this comparison: most of its magnets, ordered alloys and semimetals, every crystal of over 24 atoms, and those with Pr, Nd or a noble gas.", "properties": {"valence offset": {"bar": "missed, with a mean error in a change of 0.92 eV, against a bar of 0.35 and 1.76 for predicting no change", "least_change_taken_as_resolved": "0.95 eV"}, "conduction offset": {"bar": "missed, with a mean error in a change of 0.70 eV, against a bar of 0.35 and 1.42 for predicting no change", "least_change_taken_as_resolved": "0.95 eV"}}}, "known_limit": "Our DFT code often warns that a k-mesh, which is shifted off Γ, lacks the crystal's symmetry. For 107 bulk crystals with that warning, the HSE06 gaps were within 0.1 eV of VASP's. Its effect on the slabs is untested.", "warnings": ["Nothing tests how far the two crystals would react in time, or whether this interface could be grown. Other faces, endings or oxygen contents can give very different values."], "substrate": {"formula": "BaMg2As2", "space_group": "P-3m1", "lattice_lengths_A": [4.468, 4.468, 7.729], "face": "(0001)", "cells_in_the_ending": 1, "outer_planes_before_relaxing": "Mg, As at 0.8 Å, Ba at 2.9 Å", "on_the_relaxed_bare_face": "each element's outermost atom lies at a depth of 0.0 Å for Mg, 0.6 Å for As and 2.8 Å for Ba", "hse06_gap_eV": 1.57, "r2scan_rvv10_gap_without_spin_orbit_coupling_eV": 1.4, "spin_orbit_coupling_included": true, "bare_ionisation_energy_eV": 4.26, "bare_electron_affinity_eV": 2.69}, "film": {"formula": "CaF2", "space_group": "Fm-3m", "lattice_lengths_A": [5.427, 5.427, 5.427], "face": "(111)", "cells_in_the_ending": 1, "outer_planes_before_relaxing": "F, Ca at 0.8 Å, F at 1.6 Å", "on_the_relaxed_bare_face": "each element's outermost atom lies at a depth of 0.0 Å for F and 0.8 Å for Ca", "note": "The lattice lengths are the unstrained crystal's, and the bare levels the strained film's.", "hse06_gap_eV": 9.49, "r2scan_rvv10_gap_without_spin_orbit_coupling_eV": 7.94, "spin_orbit_coupling_included": false, "bare_ionisation_energy_eV": 9.64, "bare_electron_affinity_eV": 0.15}, "fit": "4 cells of CaF₂(111) on 3 of BaMg₂As₂(0001), with [1-10] along [1-100], in 51.9 Å² and 117 atoms; the film is strained by +0.8% and +0.8% in the plane and −0.8% along its normal", "values": {"valence_offset_eV": -5.86, "conduction_offset_eV": 2.06, "work_of_separation_J_per_m2": 0.55, "shortest_distance_across_A": 1.94, "interface_dipole_eV": -0.48, "alignment": "straddling (type I), with the lower conduction edge in BaMg₂As₂ and the higher valence edge in BaMg₂As₂"}, "standard_errors": {}, "definitions": {"valence_offset_eV": "The film's valence edge less the substrate's.", "conduction_offset_eV": "The film's conduction edge less the substrate's.", "work_of_separation_J_per_m2": "The energy to part the interface into two relaxed slabs, with the film still strained.", "shortest_distance_across_A": "The shortest distance between an atom of the substrate and one of the film.", "interface_dipole_eV": "How far joining raises the film's levels against the substrate's, from where a common vacuum level puts them."}, "search": ["the learned potential PET-MAD, with D3's dispersion, relaxed 32 placings, and has a work of separation of 0.81 J/m² for this one", "BaMg₂As₂ ends, before relaxing and in one cell of its face, in Mg, As at 0.8 Å, Ba at 2.9 Å", "CaF₂ ends, before relaxing and in one cell of its face, in F, Ca at 0.8 Å, F at 1.6 Å"], "other_endings": [], "bonding": "shortest distance across 1.94 Å (F–Mg, the film's atom first); contacts within 1.17 times their covalent radii and 0.7 Å of both atoms' shortest: F–Mg 5.8 per nm² at 1.94–2.07 Å", "structure": {"cell_A": [[0.0, 7.739, 0.0], [-6.702, -3.869, 0.0], [0.0, 0.0, 53.76]], "symbols": "Mg As Ba As Mg Mg As Ba As Mg Mg As Ba As Mg Mg As Ba As Mg Mg As Ba As Mg Mg As Ba As Mg Mg As Ba As Mg Mg As Ba As Mg Mg As Ba As Mg F Ca F F Ca F F Ca F F Ca F F Ca F F Ca F F Ca F F Ca F F Ca F F Ca F F Ca F F Ca F F Ca F F Ca F F Ca F F Ca F F Ca F F Ca F F Ca F F Ca F F Ca F F Ca F F Ca F F Ca F", "substrate_atoms": 45, "positions_from_the_learned_potential_A": [[-2.24, 1.29, 6.69], [-4.47, 2.58, 7.27], [-4.47, 0.0, 9.47], [-2.23, 1.29, 11.57], [-4.47, 2.58, 12.37], [-2.23, 1.29, 14.27], [-4.47, 2.58, 15.07], [-4.47, 0.0, 17.19], [-2.23, 1.29, 19.3], [-4.47, 2.58, 20.1], [-2.23, 1.29, 22.0], [-4.47, 2.58, 22.8], [-4.47, -0.01, 24.97], [-2.18, 1.22, 27.03], [-4.32, 2.55, 27.74], [-4.47, -2.58, 6.69], [-0.0, 2.58, 7.27], [-6.7, -3.86, 9.47], [-4.47, -2.58, 11.57], [0.0, 2.58, 12.37], [-4.47, -2.58, 14.27], [0.0, 2.58, 15.07], [0.0, 0.0, 17.19], [-4.47, -2.58, 19.3], [0.0, 2.58, 20.1], [-4.47, -2.58, 22.0], [0.0, 2.58, 22.8], [-6.7, 3.87, 24.94], [-4.55, -2.61, 27.04], [-0.06, 2.71, 27.74], [-0.0, 5.16, 6.69], [-2.24, -1.29, 7.27], [-2.23, 3.87, 9.47], [0.0, 5.16, 11.57], [-2.23, 6.45, 12.37], [0.0, 5.16, 14.27], [-2.23, 6.45, 15.07], [-2.23, 3.87, 17.19], [0.0, 5.16, 19.3], [-2.23, 6.45, 20.1], [0.0, 5.16, 22.0], [-2.23, 6.45, 22.8], [-2.24, 3.87, 24.95], [-6.67, 1.36, 27.03], [-2.31, 6.32, 27.74], [-2.26, 0.0, 47.07], [-0.03, -0.0, 46.27], [-1.14, 1.94, 45.5], [-0.03, -0.0, 43.95], [-1.15, 1.93, 43.18], [-2.27, -0.0, 42.41], [-1.15, 1.93, 40.84], [-2.27, -0.0, 40.07], [-0.03, -0.0, 39.3], [-2.27, -0.0, 37.73], [-0.03, -0.0, 36.96], [-1.15, 1.93, 36.19], [-0.04, -0.0, 34.55], [-1.16, 1.94, 33.89], [-2.29, -0.03, 33.0], [-1.27, 1.97, 31.52], [-2.22, 0.08, 30.74], [-0.04, -0.01, 30.11], [-2.26, 3.87, 47.07], [-0.03, 3.87, 46.27], [-1.14, 5.81, 45.5], [-0.03, 3.87, 43.95], [-1.15, 5.8, 43.18], [-2.27, 3.87, 42.41], [-1.15, 5.8, 40.84], [-2.27, 3.87, 40.07], [-0.03, 3.87, 39.3], [-2.27, 3.87, 37.73], [-0.03, 3.87, 36.96], [-1.15, 5.8, 36.19], [-0.02, 3.88, 34.58], [-1.15, 5.79, 33.88], [-2.27, 3.86, 33.07], [-1.1, 5.66, 31.53], [-2.26, 3.88, 30.72], [-0.17, 3.35, 29.65], [-5.61, -1.93, 47.07], [-3.38, -1.94, 46.27], [-4.49, 0.0, 45.5], [-3.38, -1.94, 43.95], [-4.5, -0.0, 43.18], [-5.62, -1.94, 42.41], [-4.5, -0.0, 40.84], [-5.62, -1.94, 40.07], [-3.38, -1.94, 39.3], [-5.62, -1.94, 37.73], [-3.38, -1.94, 36.96], [-4.5, -0.0, 36.19], [-3.39, -1.93, 34.58], [-4.5, -0.0, 33.88], [-5.64, -1.9, 33.02], [-4.51, -0.01, 31.29], [-5.63, -2.02, 30.77], [-2.82, 5.95, 29.64], [-5.61, 1.94, 47.07], [-3.38, 1.93, 46.27], [-4.49, 3.87, 45.5], [-3.38, 1.93, 43.95], [-4.5, 3.87, 43.18], [-5.62, 1.93, 42.41], [-4.5, 3.87, 40.84], [-5.62, 1.93, 40.07], [-3.38, 1.93, 39.3], [-5.62, 1.93, 37.73], [-3.38, 1.93, 36.96], [-4.5, 3.87, 36.19], [-3.38, 1.92, 34.58], [-4.48, 3.87, 33.89], [-5.56, 1.94, 33.02], [-4.41, 3.97, 31.5], [-5.69, 1.96, 30.75], [-3.74, 2.28, 29.67]], "relaxed_positions_A": [[-2.24, 1.29, 6.69], [-4.47, 2.58, 7.27], [-4.47, 0.0, 9.47], [-2.23, 1.29, 11.57], [-4.47, 2.58, 12.37], [-2.23, 1.29, 14.27], [-4.47, 2.58, 15.07], [-4.47, 0.0, 17.19], [-2.23, 1.29, 19.3], [-4.47, 2.58, 20.1], [-2.23, 1.29, 22.0], [-4.47, 2.58, 22.8], [-4.45, -0.01, 24.91], [-2.17, 1.25, 27.11], [-4.39, 2.52, 27.71], [-4.47, -2.58, 6.69], [-0.0, 2.58, 7.27], [-6.7, -3.86, 9.47], [-4.47, -2.58, 11.57], [0.0, 2.58, 12.37], [-4.47, -2.58, 14.27], [0.0, 2.58, 15.07], [0.0, 0.0, 17.19], [-4.47, -2.58, 19.3], [0.0, 2.58, 20.1], [-4.47, -2.58, 22.0], [0.0, 2.58, 22.8], [-6.69, 3.89, 24.89], [-4.55, -2.62, 27.17], [-0.05, 2.73, 27.67], [-0.0, 5.16, 6.69], [-2.24, -1.29, 7.27], [-2.23, 3.87, 9.47], [0.0, 5.16, 11.57], [-2.23, 6.45, 12.37], [0.0, 5.16, 14.27], [-2.23, 6.45, 15.07], [-2.23, 3.87, 17.19], [0.0, 5.16, 19.3], [-2.23, 6.45, 20.1], [0.0, 5.16, 22.0], [-2.23, 6.45, 22.8], [-2.25, 3.86, 24.91], [-6.66, 1.37, 26.95], [-2.25, 6.35, 27.67], [-2.47, -0.11, 46.89], [-0.24, -0.11, 46.1], [-1.36, 1.82, 45.32], [-0.24, -0.12, 43.78], [-1.36, 1.82, 43.01], [-2.48, -0.12, 42.24], [-1.36, 1.82, 40.66], [-2.48, -0.11, 39.9], [-0.24, -0.11, 39.13], [-2.48, -0.11, 37.56], [-0.24, -0.11, 36.79], [-1.36, 1.82, 36.02], [-0.26, -0.14, 34.45], [-1.39, 1.83, 33.72], [-2.46, -0.11, 32.79], [-1.48, 2.0, 31.36], [-2.54, 0.22, 30.51], [-0.3, -0.19, 30.31], [-2.47, 3.76, 46.89], [-0.24, 3.75, 46.1], [-1.36, 5.69, 45.32], [-0.24, 3.75, 43.78], [-1.36, 5.69, 43.01], [-2.48, 3.75, 42.24], [-1.36, 5.69, 40.66], [-2.48, 3.75, 39.9], [-0.24, 3.76, 39.13], [-2.48, 3.75, 37.56], [-0.24, 3.75, 36.79], [-1.36, 5.69, 36.02], [-0.18, 3.79, 34.45], [-1.36, 5.67, 33.7], [-2.51, 3.71, 33.17], [-1.22, 5.2, 31.53], [-2.49, 3.83, 30.41], [-0.25, 3.39, 29.57], [-5.82, -2.05, 46.89], [-3.59, -2.05, 46.1], [-4.71, -0.11, 45.32], [-3.59, -2.05, 43.78], [-4.71, -0.11, 43.01], [-5.83, -2.05, 42.24], [-4.71, -0.11, 40.66], [-5.83, -2.05, 39.9], [-3.59, -2.05, 39.13], [-5.83, -2.05, 37.56], [-3.59, -2.05, 36.79], [-4.71, -0.11, 36.02], [-3.61, -1.98, 34.44], [-4.71, -0.1, 33.66], [-5.9, -2.04, 32.94], [-4.72, -0.2, 31.2], [-5.91, -2.16, 30.68], [-2.58, 5.98, 29.55], [-5.82, 1.82, 46.89], [-3.59, 1.82, 46.1], [-4.71, 3.76, 45.32], [-3.59, 1.82, 43.78], [-4.71, 3.75, 43.01], [-5.83, 1.82, 42.24], [-4.71, 3.75, 40.66], [-5.83, 1.82, 39.9], [-3.59, 1.82, 39.13], [-5.83, 1.82, 37.56], [-3.59, 1.82, 36.79], [-4.71, 3.76, 36.02], [-3.62, 1.75, 34.47], [-4.7, 3.77, 33.69], [-5.71, 1.88, 32.78], [-4.44, 4.1, 31.38], [-6.05, 1.65, 30.49], [-3.97, 2.1, 29.69]], "largest_force_eV_per_A": 0.043}, "run_times": ["structure search with the learned potential PET-MAD and D3 (117 atoms): 195 s on 16 vCPUs (AMD EPYC).", "r²SCAN+rVV10 potentials and edges of a bulk crystal in our DFT code, 2 runs (3 to 5 atoms): 4 to 9 s each on 16 vCPUs (AMD EPYC, Intel Xeon).", "HSE06 band edges of a bulk crystal in our DFT code, 2 runs (3 to 5 atoms): 5 to 6 s each on 16 vCPUs (AMD EPYC, Intel Xeon).", "r²SCAN+rVV10 relaxation of a slab in our DFT code, 3 runs (45 to 117 atoms): 94 to 3,577 s each on 16 vCPUs (AMD EPYC, Intel Xeon).", "r²SCAN+rVV10 single point of a slab in our DFT code, 3 runs (45 to 117 atoms): 41 to 174 s each on 16 vCPUs (AMD EPYC, Intel Xeon)."]}